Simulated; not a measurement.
{"material": "amorphous La₅₈Si₄₂ oxynitride with 10% N", "family": "silicate, aluminate and oxynitride glasses", "design": {"Al": 0, "Mg": 0, "Sr": 0, "La": 58, "Y": 0, "Sc": 0, "Ta": 0, "Ti": 0, "nitrogen": 10}, "nominal_atomic_percent": {"La": 22.07, "Si": 15.98, "O": 55.76, "N": 6.2}, "method": "One small cell of this glass, which a learned potential quenched from the melt. r²SCAN in the DFT code relaxed the atoms without spin, in a cell whose volume the potential had set, and HSE06 was run on the result. A gap lies between a cell's highest filled and lowest empty levels at Γ, so tail and defect states count. The formation energy is from the elements' crystals and O₂ and N₂ molecules, with no correction. The quench is many orders of magnitude faster than any real melt's, and the glass has no hydrogen or pores, so a deposited film may be denser or lighter. This composition may crystallise, unmix or lose nitrogen when it is really melted.", "check_against_measurements": "None of these values has been checked against measurements.", "atoms_in_the_cell": {"La": 17, "N": 5, "O": 44, "Si": 13}, "shows_crystalline_order": false, "formation_energy_ev_per_atom": -3.173, "r2scan_gap_ev": 3.546, "hse06_gap_ev": 4.448, "relaxation": {"converged": true, "steps": 18, "energy_change_ev": -0.253, "largest_force_left_ev_per_angstrom": 0.017}, "structure_from_the_learned_potential": {"cubic_cell_side_angstrom": 10.562, "positions_angstrom": {"La": [[7.296, 4.839, 8.235], [3.516, 2.694, 9.19], [3.587, 0.145, 5.336], [7.13, 4.483, 4.03], [3.462, 4.533, 2.607], [6.338, 2.286, 1.075], [7.412, 9.171, 6.208], [0.932, 7.707, 4.217], [0.035, 0.323, 10.087], [0.727, 6.316, 7.709], [9.741, 6.924, 0.842], [5.778, 6.041, 0.51], [4.5, 7.06, 5.827], [10.231, 0.654, 3.541], [4.491, 8.728, 2.571], [3.93, 9.3, 8.938], [9.064, 2.075, 6.956]], "N": [[3.107, 4.627, 7.457], [3.338, 5.408, 10.191], [7.895, 6.403, 10.056], [7.268, 8.389, 1.982], [3.104, 8.309, 4.54]], "O": [[8.999, 8.7, 4.222], [0.028, 1.859, 1.543], [7.647, 0.34, 7.912], [5.307, 6.159, 8.342], [5.074, 9.124, 6.751], [9.172, 2.294, 9.5], [2.376, 10.148, 7.406], [7.7, 0.092, 0.119], [5.849, 10.238, 4.351], [8.622, 3.358, 2.46], [6.688, 8.829, 9.17], [6.232, 2.254, 3.708], [3.012, 7.187, 7.973], [0.523, 8.283, 6.565], [2.564, 0.396, 2.753], [8.141, 7.29, 7.533], [1.16, 2.706, 9.357], [4.619, 6.485, 2.541], [3.53, 7.976, 0.357], [2.38, 3.635, 4.85], [10.259, 4.266, 0.483], [1.83, 6.463, 1.853], [8.143, 0.794, 5.071], [0.649, 4.03, 2.965], [5.913, 3.704, 9.775], [3.603, 2.511, 1.186], [5.434, 0.645, 9.34], [7.701, 3.84, 6.23], [0.591, 5.491, 5.255], [10.4, 0.151, 7.616], [4.666, 4.613, 5.118], [2.568, 0.427, 10.51], [9.325, 8.603, 9.619], [6.761, 7.293, 4.56], [10.441, 2.745, 5.095], [1.021, 10.356, 5.189], [1.106, 7.019, 9.996], [4.829, 0.262, 1.433], [8.745, 6.333, 3.02], [9.919, 4.482, 8.364], [7.734, 0.493, 2.562], [3.912, 2.263, 6.552], [9.7, 9.66, 1.574], [5.819, 4.287, 2.015]], "Si": [[8.062, 9.793, 1.524], [3.299, 0.883, 1.376], [0.773, 3.998, 4.631], [3.721, 5.796, 8.542], [10.112, 3.373, 1.884], [6.869, 10.489, 9.244], [10.314, 3.459, 9.575], [6.912, 0.842, 3.979], [2.442, 6.719, 0.342], [8.031, 7.783, 9.089], [0.903, 9.863, 6.756], [3.582, 3.78, 6.053], [7.926, 7.694, 3.443]]}}, "structure_relaxed_by_dft": {"cubic_cell_side_angstrom": 10.562, "positions_angstrom": {"La": [[7.151, 4.802, 8.208], [3.511, 2.714, 9.18], [3.685, 0.041, 5.383], [7.117, 4.439, 4.004], [3.463, 4.472, 2.634], [6.225, 2.175, 1.071], [7.46, 9.186, 6.187], [0.998, 7.709, 4.195], [0.077, 0.421, 10.057], [0.422, 6.624, 7.901], [9.669, 6.928, 0.878], [5.697, 5.957, 0.464], [4.517, 6.982, 5.857], [10.405, 0.729, 3.477], [4.687, 8.619, 2.628], [3.957, 9.2, 8.966], [9.075, 2.152, 6.919]], "N": [[3.336, 4.554, 7.454], [3.201, 5.4, 10.186], [7.867, 6.337, 10.046], [7.342, 8.393, 1.958], [3.17, 8.28, 4.544]], "O": [[9.0, 8.67, 4.215], [0.085, 1.954, 1.493], [7.667, 0.352, 7.921], [5.195, 6.306, 8.471], [5.075, 9.092, 6.755], [9.135, 2.366, 9.503], [2.399, 10.089, 7.451], [7.765, 0.047, 0.1], [5.991, 10.204, 4.371], [8.674, 3.376, 2.479], [6.715, 8.791, 9.15], [6.245, 2.193, 3.676], [2.841, 7.132, 7.933], [0.419, 8.419, 6.528], [2.289, 0.466, 2.692], [8.045, 7.189, 7.48], [1.116, 2.73, 9.363], [4.656, 6.377, 2.557], [3.623, 7.915, 0.409], [2.401, 3.69, 4.866], [10.253, 4.349, 0.477], [1.834, 6.516, 1.93], [8.236, 0.833, 5.056], [0.673, 4.096, 2.978], [5.763, 3.645, 9.749], [3.569, 2.456, 1.169], [5.459, 0.567, 9.419], [7.649, 3.839, 6.223], [0.618, 5.564, 5.278], [10.467, 0.273, 7.619], [4.733, 4.539, 5.058], [2.512, 0.376, 10.493], [9.391, 8.447, 9.412], [6.693, 7.354, 4.512], [10.478, 2.814, 5.11], [1.13, 10.457, 5.209], [1.114, 7.224, 10.118], [4.676, 0.188, 1.554], [8.666, 6.299, 3.037], [9.906, 4.537, 8.359], [7.818, 0.502, 2.549], [3.938, 2.195, 6.463], [9.779, 9.671, 1.518], [5.77, 4.175, 1.974]], "Si": [[8.14, 9.802, 1.526], [3.18, 0.846, 1.383], [0.799, 4.075, 4.658], [3.618, 5.802, 8.554], [10.146, 3.447, 1.876], [6.905, 10.444, 9.243], [10.286, 3.521, 9.568], [7.008, 0.835, 3.976], [2.43, 6.747, 0.412], [8.002, 7.686, 9.044], [0.93, 9.954, 6.752], [3.662, 3.727, 6.021], [7.918, 7.692, 3.446]]}}, "run_times": ["a learned potential's quench at 7 K/ps in LAMMPS, 4 melts to a run, 4 runs (400 to 402 atoms): 3,733 to 4,779 s each on 4 vCPUs (AMD EPYC).", "a learned potential's quench of 6 small cells in LAMMPS (79 atoms): 173 s on 4 vCPUs (AMD EPYC).", "r²SCAN relaxation, 6 runs (79 to 84 atoms): 39 to 225 s each on 16 vCPUs (AMD EPYC, Intel Xeon).", "r²SCAN single point, 6 runs (79 to 84 atoms): 7 to 13 s each on 16 vCPUs (AMD EPYC).", "HSE06 single point, 6 runs (79 to 84 atoms): 21 to 40 s each on 16 vCPUs (AMD EPYC, Intel Xeon)."]}